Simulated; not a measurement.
{"formula": "Rb3HfS3", "space_group": "C2/m", "property": "band gap", "method": {"name": "HSE06, without phonons or spin–orbit coupling, but for the values that name the coupling", "program": "dft", "known_error": "In our tests on 27 semiconductors to which it gave under 1 eV, HSE06 missed the measured gap by 0.2 eV on average."}, "notes": ["HSE06's band edges were sought on its k-mesh, at points where the ground state's bands lie at or near their edges, and where its own levels pointed to a narrower gap. So a place that symmetry doesn't fix is usually taken from those bands, and is only rough.", "The change that spin–orbit coupling makes to the gap is from HSE06 made self-consistent with it.", "Coordinates of k are in the reciprocal axes of the conventional cell."], "structure": {"cell": {"a": 8.959, "b": 13.272, "c": 7.886, "beta": 102.1}, "sites": [["Rb", "4g", 0, 0.1722, 0], ["Rb", "4h", 0, 0.2656, 0.5], ["Rb", "4i", 0.3857, 0, 0.1535], ["Hf", "4i", 0.1703, 0, 0.6402], ["S", "4i", 0.0939, 0, 0.3177], ["S", "8j", 0.2063, 0.3531, 0.2227]], "relaxed_in": "r²SCAN+rVV10", "starting_structure": "a guess, made by putting other elements into a known structure and scaling its cell"}, "values": {"band_gap_eV": 0.74, "gap_type": "indirect", "valence_top_at": "zone-boundary point k = (0.5, 0.5, 0)", "conduction_bottom_at": "Γ", "least_direct_gap_eV": 0.96, "least_direct_gap_at": "near k = (0.36, 0, 0.05)", "band_gap_with_spin_orbit_eV": 0.74, "least_direct_gap_with_spin_orbit_eV": 0.96}, "ground_state": {"method": "r²SCAN+rVV10", "program": "dft", "energy_above_hull_meV_per_atom": 56, "band_gap_eV": 0.5, "band_gap_with_spin_orbit_eV": 0.5, "magnetic_order": "none"}, "run_times": {"this_property": ["HSE06 single point with band energies (14 atoms, 36 k-points, bands at 5 k-points): 35 s on 32 vCPUs (Intel Xeon).", "HSE06 single point with band energies (14 atoms, 8 k-points, bands at 2 k-points): 17 s on 16 vCPUs (Intel Xeon).", "HSE06+SOC single point with band energies (14 atoms, 8 k-points, bands at 2 k-points): 1.7 min on 32 vCPUs (Intel Xeon).", "Together these used 77 vCPU-minutes."]}}